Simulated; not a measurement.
{"material": "Pm-3m ThTe(100) on Pca2₁ CoAsS(010)", "family": "metals on semiconductors and insulators", "design": {"substrate": "CoAsS", "film": "ThTe", "fit": 1}, "method": "One abrupt interface between two stoichiometric slabs in vacuum, at 0 K, with the film strained to the substrate. Indices are on the axes of each space group's standard setting. Each crystal was relaxed beforehand in r²SCAN+rVV10 in VASP. The learned potential PET-MAD ranked its faces and endings, and with D3 chose the arrangement, and but for magnetic metals and some other magnets set the film's thinning and inner displacements and each slab's far face, which DFT holds as they are. r²SCAN+rVV10 in our DFT code (PAW, 480 eV, dipole correction) relaxed up to 6 Å on each side of the interface, and the same atoms of each slab alone, for up to three pairs of endings. The values are those of the pair with the highest work of separation less the cost of its two cuts, which is the potential's less what the bare slabs gain in DFT. Band edges are those of the unstrained bulk crystals in HSE06, plus any spin–orbit shift from r²SCAN in VASP, lined up by the atoms' potentials in each slab's middle, and followed to the interface along any field there.", "check_against_measurements": {"summary": "The barriers were compared with published measurements on 249 pairs, whatever face was measured and with a pair's two barriers related by its measured gap, and were 0.45 eV off for electrons and 0.53 for holes (root mean square), with the largest misses on wide gaps. Their differences between two substrates under one metal beat predicting none, though for electrons only narrowly without the gaps of over 5 eV, but those between two metals on one substrate didn't: they were 0.44 eV off against 0.38, though 70% of those measured at 0.2 eV or more had the right sign. The works were compared with those of 62 pairs, mostly from liquid drops on ceramics or glass and then raised by 28% (the median by which the solid metals' calculated surface energies exceed their liquids' measured surface tensions), and were 0.76 J/m² too high on average, most of all on nitrides, SiC and diamond, and their differences were worse than predicting none (1.04 against 0.54 J/m²). The dipole is unchecked. Where two metals' barriers were calculated to differ by 0.65 eV or more, the measured difference was typically a third of that, so a ranking of metals is the calculation's, and may not hold in real contacts. The 25 electron barriers that were calculated at 0.6 eV or less, with 1.5 eV or more for holes, were 0.5 eV too low on average. About a fifth of the library was added after this comparison: most of its magnets, ordered alloys and semimetals, every crystal of over 24 atoms, and those with Pr, Nd or a noble gas. Eleven electron barriers with those metals, seven of them Cr's, were then 0.77 eV off, or 0.43 without Cr on BN, which was 2.2 eV too low. Three more were stopped unfinished.", "properties": {"electron barrier": {"bar": "missed, with an error in a change of substrate of 0.63 eV, against a bar of 0.40 and 1.31 for predicting no change", "least_change_taken_as_resolved": "0.65 eV"}, "hole barrier": {"bar": "missed, with an error in a change of substrate of 0.80 eV, against a bar of 0.40 and 1.71 for predicting no change", "least_change_taken_as_resolved": "0.8 eV"}}, "failed": {"a barrier's change between two metals on one substrate": "an error of 0.44 eV, against a bar of 0.40 and 0.38 for predicting no change", "work of separation": "an error in a change of 1.04 J/m², against a bar of 0.45 and 0.54 for predicting no change"}}, "known_limit": "Against measurements of liquid metals on crystals with a gap, this method's works of separation did worse than predicting no change. They are those of ideal, clean faces, and can be many times the measured ones, above all on diamond, SiC and nitrides.", "warnings": ["Nothing tests how far the two crystals would react in time, or whether this interface could be grown. Other faces, endings or oxygen contents can give very different values."], "substrate": {"formula": "CoAsS", "space_group": "Pca2_1", "lattice_lengths_A": [5.544, 5.55, 5.539], "face": "(010)", "cells_in_the_ending": 1, "outer_planes_before_relaxing": "S₂, Co₂ at 0.6 Å, As₂ at 1.3 Å, As₂ at 2.8 Å", "on_the_relaxed_bare_face": "each element's outermost atom lies at a depth of 0.0 Å for S, 0.7 Å for Co and 1.2 Å for As", "hse06_gap_eV": 1.78, "r2scan_rvv10_gap_without_spin_orbit_coupling_eV": 1.12, "spin_orbit_coupling_included": true, "bare_ionisation_energy_eV": 6.12, "bare_electron_affinity_eV": 4.33}, "film": {"formula": "ThTe", "space_group": "Pm-3m", "lattice_lengths_A": [3.852, 3.852, 3.852], "face": "(100)", "cells_in_the_ending": 1, "outer_planes_before_relaxing": "Th, Te at 1.9 Å", "on_the_relaxed_bare_face": "each element's outermost atom lies at a depth of 0.0 Å for Th and 1.8 Å for Te", "note": "The lattice lengths are the unstrained crystal's, and the bare levels the strained film's.", "bare_work_function_eV": 3.94}, "fit": "2 cells of ThTe(100) on 1 of CoAsS(010), with [01-1] along [001], in 30.7 Å² and 60 atoms; the film is strained by +1.8% and +1.7% in the plane and −1.1% along its normal", "values": {"electron_barrier_eV": 0.55, "hole_barrier_eV": 1.23, "work_of_separation_J_per_m2": 3.46, "shortest_distance_across_A": 2.62, "interface_dipole_eV": -0.94}, "standard_errors": {}, "definitions": {"electron_barrier_eV": "The substrate's conduction edge less the Fermi level.", "hole_barrier_eV": "The Fermi level less the substrate's valence edge.", "work_of_separation_J_per_m2": "The energy to part the interface into two relaxed slabs, with the film still strained.", "shortest_distance_across_A": "The shortest distance between an atom of the substrate and one of the film.", "interface_dipole_eV": "How far joining raises the film's levels against the substrate's, from where a common vacuum level puts them."}, "search": ["the learned potential PET-MAD, with D3's dispersion, relaxed 32 placings of 2 pairs of endings, and has a work of separation of 3.44 J/m² for this one", "CoAsS ends, before relaxing and in one cell of its face, in S₂, Co₂ at 0.6 Å, As₂ at 1.3 Å, As₂ at 2.8 Å", "ThTe ends, before relaxing and in one cell of its face, in Th, Te at 1.9 Å"], "other_endings": [], "bonding": "shortest distance across 2.62 Å (Th–S, the film's atom first); contacts within 1.17 times their covalent radii and 0.7 Å of both atoms' shortest: Th–S 13.0 per nm² at 2.62–3.05 Å, Th–Co 13.0 per nm² at 2.93–3.30 Å, Th–As 3.3 per nm² at 3.01 Å", "structure": {"cell_A": [[5.539, 0.0, 0.0], [0.0, 5.544, 0.0], [0.0, 0.0, 44.8]], "symbols": "S S Co Co As As As As Co Co S S S S Co Co As As As As Co Co S S S S Co Co As As As As Co Co S S S S Co Co As As As As Co Co S S Te Th Te Th Te Th Te Th Te Th Te Th", "substrate_atoms": 48, "positions_from_the_learned_potential_A": [[3.51, 4.84, 6.51], [0.74, 3.47, 6.51], [5.51, 5.44, 7.19], [2.74, 2.87, 7.19], [2.1, 0.67, 7.7], [4.87, 2.1, 7.7], [4.87, 4.87, 9.26], [2.1, 3.44, 9.26], [2.76, 0.04, 9.96], [5.53, 2.73, 9.96], [0.68, 0.66, 10.55], [3.45, 2.11, 10.55], [3.44, 4.89, 12.0], [0.67, 3.43, 12.0], [0.0, 5.52, 12.62], [2.77, 2.8, 12.62], [2.12, 0.66, 13.33], [4.89, 2.11, 13.33], [4.89, 4.88, 14.78], [2.12, 3.44, 14.78], [2.77, 0.03, 15.5], [0.0, 2.74, 15.5], [0.67, 0.65, 16.11], [3.44, 2.12, 16.11], [3.44, 4.89, 17.55], [0.67, 3.43, 17.55], [0.0, 5.52, 18.17], [2.77, 2.8, 18.17], [2.12, 0.66, 18.88], [4.89, 2.11, 18.88], [4.89, 4.88, 20.33], [2.12, 3.44, 20.33], [2.77, 0.03, 21.05], [0.0, 2.74, 21.05], [0.67, 0.65, 21.66], [3.44, 2.12, 21.66], [3.43, 4.89, 23.09], [0.68, 3.42, 23.1], [0.0, 5.5, 23.7], [2.78, 2.82, 23.73], [2.13, 0.68, 24.41], [4.9, 2.1, 24.4], [4.86, 4.8, 25.82], [2.13, 3.49, 25.99], [2.81, 0.07, 26.62], [0.04, 2.72, 26.61], [0.76, 0.66, 27.11], [3.62, 2.07, 27.24], [4.5, 1.73, 38.29], [4.5, 4.5, 36.6], [4.51, 1.74, 34.57], [4.5, 4.51, 32.71], [4.52, 1.76, 30.84], [4.46, 4.46, 28.78], [1.73, 4.5, 38.29], [1.73, 1.73, 36.6], [1.74, 4.51, 34.57], [1.74, 1.75, 32.82], [1.73, 4.61, 30.8], [1.75, 1.86, 29.24]], "relaxed_positions_A": [[3.51, 4.84, 6.51], [0.74, 3.47, 6.51], [5.51, 5.44, 7.19], [2.74, 2.87, 7.19], [2.1, 0.67, 7.7], [4.87, 2.1, 7.7], [4.87, 4.87, 9.26], [2.1, 3.44, 9.26], [2.76, 0.04, 9.96], [5.53, 2.73, 9.96], [0.68, 0.66, 10.55], [3.45, 2.11, 10.55], [3.44, 4.89, 12.0], [0.67, 3.43, 12.0], [0.0, 5.52, 12.62], [2.77, 2.8, 12.62], [2.12, 0.66, 13.33], [4.89, 2.11, 13.33], [4.89, 4.88, 14.78], [2.12, 3.44, 14.78], [2.77, 0.03, 15.5], [0.0, 2.74, 15.5], [0.67, 0.65, 16.11], [3.44, 2.12, 16.11], [3.44, 4.89, 17.55], [0.67, 3.43, 17.55], [0.0, 5.52, 18.17], [2.77, 2.8, 18.17], [2.12, 0.66, 18.88], [4.89, 2.11, 18.88], [4.89, 4.88, 20.33], [2.12, 3.44, 20.33], [2.77, 0.03, 21.05], [0.0, 2.74, 21.05], [0.67, 0.65, 21.66], [3.44, 2.12, 21.66], [3.44, 4.89, 23.09], [0.69, 3.42, 23.1], [0.01, 5.5, 23.69], [2.78, 2.81, 23.72], [2.14, 0.67, 24.41], [4.9, 2.1, 24.41], [4.88, 4.79, 25.83], [2.14, 3.47, 26.04], [2.83, 0.05, 26.64], [0.04, 2.72, 26.63], [0.76, 0.65, 27.08], [3.6, 2.06, 27.23], [4.48, 1.73, 38.4], [4.48, 4.5, 36.71], [4.49, 1.75, 34.68], [4.49, 4.52, 32.79], [4.49, 1.76, 30.92], [4.47, 4.46, 28.79], [1.71, 4.51, 38.4], [1.72, 1.73, 36.71], [1.72, 4.52, 34.68], [1.72, 1.75, 32.87], [1.72, 4.56, 30.87], [1.73, 1.79, 29.23]], "largest_force_eV_per_A": 0.049}, "run_times": ["structure search with the learned potential PET-MAD and D3 (60 atoms): 160 s on 16 vCPUs (AMD EPYC).", "r²SCAN+rVV10 potentials and edges of a bulk crystal in our DFT code (12 atoms): 11 s on 16 vCPUs (Intel Xeon).", "HSE06 band edges of a bulk crystal in our DFT code (12 atoms): 16 s on 16 vCPUs (AMD EPYC).", "r²SCAN+rVV10 relaxation of a slab in our DFT code, 2 runs (48 to 60 atoms): 195 to 261 s each on 16 vCPUs (Intel Xeon).", "r²SCAN+rVV10 single point of a slab in our DFT code, 3 runs (12 to 60 atoms): 16 to 137 s each on 16 vCPUs (AMD EPYC, Intel Xeon).", "r²SCAN+rVV10 relaxation of a slab in our DFT code (12 atoms): 64 s on 16 vCPUs (Intel Xeon)."]}